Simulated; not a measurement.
{"material": "Pm-3m ZrIr₃(110) on I-42d CuGaS₂(101)", "family": "metals on semiconductors and insulators", "design": {"substrate": "CuGaS2", "film": "ZrIr3", "fit": 1}, "method": "One abrupt interface between two stoichiometric slabs in vacuum, at 0 K, with the film strained to the substrate. Indices are on the axes of each space group's standard setting. Each crystal was relaxed beforehand in r²SCAN+rVV10 in VASP. The learned potential PET-MAD ranked its faces and endings, and with D3 chose the arrangement, and but for magnetic metals and some other magnets set the film's thinning and inner displacements and each slab's far face, which DFT holds as they are. r²SCAN+rVV10 in our DFT code (PAW, 480 eV, dipole correction) relaxed up to 6 Å on each side of the interface, and the same atoms of each slab alone, for up to three pairs of endings. The values are those of the pair with the highest work of separation less the cost of its two cuts, which is the potential's less what the bare slabs gain in DFT. Band edges are those of the unstrained bulk crystals in HSE06, plus any spin–orbit shift from r²SCAN in VASP, lined up by the atoms' potentials in each slab's middle, and followed to the interface along any field there.", "check_against_measurements": {"summary": "The barriers were compared with published measurements on 249 pairs, whatever face was measured and with a pair's two barriers related by its measured gap, and were 0.45 eV off for electrons and 0.53 for holes (root mean square), with the largest misses on wide gaps. Their differences between two substrates under one metal beat predicting none, though for electrons only narrowly without the gaps of over 5 eV, but those between two metals on one substrate didn't: they were 0.44 eV off against 0.38, though 70% of those measured at 0.2 eV or more had the right sign. The works were compared with those of 62 pairs, mostly from liquid drops on ceramics or glass and then raised by 28% (the median by which the solid metals' calculated surface energies exceed their liquids' measured surface tensions), and were 0.76 J/m² too high on average, most of all on nitrides, SiC and diamond, and their differences were worse than predicting none (1.04 against 0.54 J/m²). The dipole is unchecked. Where two metals' barriers were calculated to differ by 0.65 eV or more, the measured difference was typically a third of that, so a ranking of metals is the calculation's, and may not hold in real contacts. The 25 electron barriers that were calculated at 0.6 eV or less, with 1.5 eV or more for holes, were 0.5 eV too low on average. About a fifth of the library was added after this comparison: most of its magnets, ordered alloys and semimetals, every crystal of over 24 atoms, and those with Pr, Nd or a noble gas. Eleven electron barriers with those metals, seven of them Cr's, were then 0.77 eV off, or 0.43 without Cr on BN, which was 2.2 eV too low. Three more were stopped unfinished.", "properties": {"electron barrier": {"bar": "missed, with an error in a change of substrate of 0.63 eV, against a bar of 0.40 and 1.31 for predicting no change", "least_change_taken_as_resolved": "0.65 eV"}, "hole barrier": {"bar": "missed, with an error in a change of substrate of 0.80 eV, against a bar of 0.40 and 1.71 for predicting no change", "least_change_taken_as_resolved": "0.8 eV"}}, "failed": {"a barrier's change between two metals on one substrate": "an error of 0.44 eV, against a bar of 0.40 and 0.38 for predicting no change", "work of separation": "an error in a change of 1.04 J/m², against a bar of 0.45 and 0.54 for predicting no change"}}, "known_limit": "Against measurements of liquid metals on crystals with a gap, this method's works of separation did worse than predicting no change. They are those of ideal, clean faces, and can be many times the measured ones, above all on diamond, SiC and nitrides. Our DFT code often warns that a k-mesh, which is shifted off Γ, lacks the crystal's symmetry. For 107 bulk crystals with that warning, the HSE06 gaps were within 0.1 eV of VASP's. Its effect on the slabs is untested.", "warnings": ["Nothing tests how far the two crystals would react in time, or whether this interface could be grown. Other faces, endings or oxygen contents can give very different values."], "caution": "Some of these results are doubtful; see the notes after them.", "substrate": {"formula": "CuGaS2", "space_group": "I-42d", "lattice_lengths_A": [5.306, 5.306, 10.462], "face": "(101)", "cells_in_the_ending": 1, "outer_planes_before_relaxing": "S, Ga at 0.6 Å, S at 1.2 Å, Ga at 1.8 Å", "on_the_relaxed_bare_face": "each element's outermost atom lies at a depth of 0.0 Å for S, 1.1 Å for Ga and 2.9 Å for Cu", "hse06_gap_eV": 2.18, "r2scan_rvv10_gap_without_spin_orbit_coupling_eV": 1.28, "spin_orbit_coupling_included": true, "bare_ionisation_energy_eV": 6.1, "bare_electron_affinity_eV": 3.92}, "film": {"formula": "ZrIr3", "space_group": "Pm-3m", "lattice_lengths_A": [3.943, 3.943, 3.943], "face": "(110)", "cells_in_the_ending": 1, "outer_planes_before_relaxing": "Ir₂, ZrIr at 1.4 Å, Ir₂ at 2.8 Å", "on_the_relaxed_bare_face": "each element's outermost atom lies at a depth of 0.0 Å for Ir and 1.3 Å for Zr", "note": "The lattice lengths are the unstrained crystal's, and the bare levels the strained film's.", "bare_work_function_eV": 4.83}, "fit": "3 cells of ZrIr₃(110) on 2 of CuGaS₂(101), with [1-10] along [010], in 62.2 Å² and 140 atoms; the film is strained by −0.8% and −4.9% in the plane and +1.4% along its normal", "values": {"electron_barrier_eV": 1.48, "hole_barrier_eV": 0.7, "work_of_separation_J_per_m2": 2.33, "shortest_distance_across_A": 2.31, "interface_dipole_eV": -0.56}, "standard_errors": {"work_of_separation_J_per_m2": 0.05, "electron_barrier_eV": 0.32, "hole_barrier_eV": 0.32, "interface_dipole_eV": 0.39, "shortest_distance_across_A": 0.03}, "definitions": {"electron_barrier_eV": "The substrate's conduction edge less the Fermi level.", "hole_barrier_eV": "The Fermi level less the substrate's valence edge.", "work_of_separation_J_per_m2": "The energy to part the interface into two relaxed slabs, with the film still strained.", "shortest_distance_across_A": "The shortest distance between an atom of the substrate and one of the film.", "interface_dipole_eV": "How far joining raises the film's levels against the substrate's, from where a common vacuum level puts them.", "standard_errors": "Rough allowances for tied endings, a field in a slab, charge in r²SCAN's bands or a semimetal's gap on the k-mesh. They aren't statistical, and leave out the method's own error."}, "search": ["the learned potential PET-MAD, with D3's dispersion, relaxed 32 placings of 4 pairs of endings, and has a work of separation of 2.27 J/m² for this one", "CuGaS₂ ends, before relaxing and in one cell of its face, in S, Ga at 0.6 Å, S at 1.2 Å, Ga at 1.8 Å", "ZrIr₃ ends, before relaxing and in one cell of its face, in Ir₂, ZrIr at 1.4 Å, Ir₂ at 2.8 Å"], "other_endings": ["in the same DFT with CuGaS₂ ending in Cu, S at 0.6 Å, Cu at 1.2 Å, S at 1.8 Å, which ranks 0.10 J/m² behind: electron barrier 0.99 eV, hole barrier 1.19 eV, dipole +0.11 eV and work of separation 2.23 J/m², with a bare ionisation energy of 5.91 eV for CuGaS₂ and Ir–S nearest across (its joined cell's furthest atom, of Cu, moved 2.31 Å; less sure, for a rearranged joined cell)", "in the same DFT with ZrIr₃ ending in ZrIr, Ir₂ at 1.4 Å, ZrIr at 2.8 Å, which ranks 0.27 J/m² behind: electron barrier 1.25 eV, hole barrier 0.93 eV, dipole −1.28 eV and work of separation 2.07 J/m², with a bare work function of 3.88 eV for ZrIr₃ and Ir–S nearest across (its joined cell's furthest atom, of Ga, moved 2.79 Å; less sure, for a rearranged joined cell and the start of a reaction or of mixing)", "another pair of endings ties with the first, in this ranking or in the potential's alone, so its values could have come first"], "bonding": "shortest distance across 2.31 Å (Ir–S, the film's atom first); contacts within 1.17 times their covalent radii and 0.7 Å of both atoms' shortest: Ir–S 11.2 per nm² at 2.31–2.44 Å, Ir–Ga 9.6 per nm² at 2.50–2.58 Å, Zr–S 1.6 per nm² at 2.67 Å, Zr–Ga 1.6 per nm² at 3.07 Å", "structure": {"cell_A": [[5.306, 0.0, 0.0], [0.0, 11.731, 0.0], [0.0, 0.0, 50.4]], "symbols": "Cu S Cu S Ga S Ga S Cu S Cu S Ga S Ga S Cu S Cu S Ga S Ga S Cu S Cu S Ga S Ga S Cu S Cu S Ga S Ga S Cu S Cu S Ga S Ga S Cu S Cu S Ga S Ga S Cu S Cu S Ga S Ga S Cu S Cu S Ga S Ga S Cu S Cu S Ga S Ga S Zr Ir Ir Ir Zr Ir Ir Ir Zr Ir Ir Ir Zr Ir Ir Ir Zr Ir Ir Ir Zr Ir Ir Ir Zr Ir Ir Ir Zr Ir Ir Ir Zr Ir Ir Ir Zr Ir Ir Ir Zr Ir Ir Ir Zr Ir Ir Ir Zr Ir Ir Ir Zr Ir Ir Ir Zr Ir Ir Ir", "substrate_atoms": 80, "positions_from_the_learned_potential_A": [[2.58, 6.13, 7.46], [3.66, 1.56, 6.91], [5.0, 2.85, 8.12], [4.07, 4.95, 8.42], [2.74, 0.96, 8.87], [1.36, 2.68, 9.57], [2.65, 4.49, 10.16], [3.97, 0.38, 10.75], [0.0, 2.14, 11.32], [3.98, 3.9, 11.92], [0.0, 5.66, 12.52], [1.33, 1.56, 13.1], [2.65, 3.33, 13.7], [1.32, 5.1, 14.29], [0.0, 1.0, 14.88], [3.98, 2.77, 15.47], [0.0, 4.53, 16.06], [1.33, 0.43, 16.66], [2.65, 2.2, 17.25], [1.33, 3.96, 17.84], [2.65, 5.73, 18.43], [3.98, 1.63, 19.02], [0.0, 3.4, 19.61], [3.98, 5.17, 20.21], [2.65, 1.07, 20.8], [1.33, 2.83, 21.39], [2.65, 4.6, 21.98], [3.98, 0.5, 22.57], [0.0, 2.27, 23.16], [3.98, 4.03, 23.75], [5.3, 5.81, 24.35], [1.32, 1.65, 24.91], [2.49, 3.5, 25.41], [1.33, 5.29, 26.14], [5.21, 1.0, 26.66], [4.04, 2.97, 26.99], [5.29, 4.62, 27.89], [1.27, 0.76, 28.46], [3.51, 1.51, 28.6], [1.5, 3.87, 29.54], [5.23, 0.27, 7.46], [1.01, 7.43, 6.91], [2.35, 8.72, 8.12], [1.42, 10.82, 8.42], [0.09, 6.82, 8.87], [4.01, 8.55, 9.57], [5.3, 10.35, 10.16], [1.32, 6.25, 10.75], [2.65, 8.0, 11.32], [1.33, 9.76, 11.92], [2.65, 11.53, 12.52], [3.98, 7.43, 13.1], [0.0, 9.2, 13.7], [3.98, 10.96, 14.29], [2.65, 6.86, 14.88], [1.33, 8.63, 15.47], [2.65, 10.4, 16.06], [3.98, 6.3, 16.66], [0.0, 8.06, 17.25], [3.98, 9.83, 17.84], [0.0, 11.6, 18.43], [1.32, 7.5, 19.02], [2.65, 9.26, 19.61], [1.33, 11.03, 20.21], [0.0, 6.93, 20.8], [3.98, 8.7, 21.39], [0.0, 10.46, 21.98], [1.33, 6.36, 22.57], [2.65, 8.13, 23.16], [1.32, 9.9, 23.75], [2.72, 11.62, 24.4], [4.02, 7.59, 24.94], [0.02, 9.4, 25.63], [3.86, 11.02, 26.2], [2.76, 6.99, 26.73], [1.39, 8.66, 27.31], [1.81, 10.29, 28.89], [3.89, 6.31, 28.57], [0.52, 7.59, 29.26], [4.37, 9.78, 29.02], [1.88, 11.49, 43.49], [4.53, 11.49, 43.36], [3.21, 1.71, 42.15], [0.55, 1.71, 42.14], [4.53, 11.49, 40.65], [1.88, 11.49, 40.74], [0.56, 1.71, 39.26], [3.2, 1.71, 39.26], [1.88, 11.49, 37.86], [4.53, 11.49, 37.86], [3.21, 1.71, 36.45], [0.55, 1.71, 36.45], [4.54, 11.47, 35.03], [1.88, 11.48, 35.04], [0.53, 1.72, 33.66], [3.2, 1.71, 33.7], [1.85, 11.55, 32.21], [4.54, 11.51, 32.2], [3.39, 1.7, 30.99], [0.66, 1.82, 30.57], [1.88, 3.67, 43.49], [4.53, 3.67, 43.36], [3.21, 5.62, 42.15], [0.55, 5.62, 42.14], [4.53, 3.67, 40.65], [1.88, 3.67, 40.74], [0.56, 5.62, 39.26], [3.2, 5.62, 39.26], [1.88, 3.67, 37.86], [4.53, 3.67, 37.86], [3.21, 5.62, 36.45], [0.55, 5.62, 36.45], [4.53, 3.69, 35.03], [1.88, 3.68, 35.05], [0.55, 5.62, 33.63], [3.2, 5.62, 33.6], [1.89, 3.64, 32.27], [4.55, 3.65, 32.18], [3.27, 5.59, 30.75], [0.55, 5.58, 30.86], [1.88, 7.58, 43.49], [4.53, 7.58, 43.36], [3.21, 9.53, 42.15], [0.55, 9.53, 42.14], [4.53, 7.58, 40.65], [1.88, 7.58, 40.74], [0.56, 9.53, 39.26], [3.2, 9.53, 39.26], [1.88, 7.58, 37.86], [4.53, 7.58, 37.86], [3.21, 9.53, 36.45], [0.55, 9.53, 36.45], [4.53, 7.58, 35.01], [1.88, 7.58, 35.02], [0.56, 9.52, 33.61], [3.19, 9.54, 33.63], [1.87, 7.54, 32.15], [4.51, 7.53, 32.16], [3.15, 9.6, 30.91], [0.46, 9.55, 30.87]], "relaxed_positions_A": [[2.58, 6.13, 7.46], [3.66, 1.56, 6.91], [5.0, 2.85, 8.12], [4.07, 4.95, 8.42], [2.74, 0.96, 8.87], [1.36, 2.68, 9.57], [2.65, 4.49, 10.16], [3.97, 0.38, 10.75], [0.0, 2.14, 11.32], [3.98, 3.9, 11.92], [0.0, 5.66, 12.52], [1.33, 1.56, 13.1], [2.65, 3.33, 13.7], [1.32, 5.1, 14.29], [0.0, 1.0, 14.88], [3.98, 2.77, 15.47], [0.0, 4.53, 16.06], [1.33, 0.43, 16.66], [2.65, 2.2, 17.25], [1.33, 3.96, 17.84], [2.65, 5.73, 18.43], [3.98, 1.63, 19.02], [0.0, 3.4, 19.61], [3.98, 5.17, 20.21], [2.65, 1.07, 20.8], [1.33, 2.83, 21.39], [2.65, 4.6, 21.98], [3.98, 0.5, 22.57], [0.0, 2.27, 23.16], [3.98, 4.03, 23.75], [5.32, 5.79, 24.34], [1.32, 1.68, 24.95], [2.67, 3.43, 25.55], [1.38, 5.25, 26.11], [4.94, 1.18, 26.41], [3.94, 2.92, 27.36], [5.3, 4.62, 27.82], [1.63, 0.95, 28.96], [4.27, 0.91, 28.82], [1.49, 4.14, 29.59], [5.23, 0.27, 7.46], [1.01, 7.43, 6.91], [2.35, 8.72, 8.12], [1.42, 10.82, 8.42], [0.09, 6.82, 8.87], [4.01, 8.55, 9.57], [5.3, 10.35, 10.16], [1.32, 6.25, 10.75], [2.65, 8.0, 11.32], [1.33, 9.76, 11.92], [2.65, 11.53, 12.52], [3.98, 7.43, 13.1], [0.0, 9.2, 13.7], [3.98, 10.96, 14.29], [2.65, 6.86, 14.88], [1.33, 8.63, 15.47], [2.65, 10.4, 16.06], [3.98, 6.3, 16.66], [0.0, 8.06, 17.25], [3.98, 9.83, 17.84], [0.0, 11.6, 18.43], [1.32, 7.5, 19.02], [2.65, 9.26, 19.61], [1.33, 11.03, 20.21], [0.0, 6.93, 20.8], [3.98, 8.7, 21.39], [0.0, 10.46, 21.98], [1.33, 6.36, 22.57], [2.65, 8.13, 23.16], [1.32, 9.9, 23.75], [2.69, 11.63, 24.37], [4.02, 7.57, 24.93], [0.0, 9.37, 25.57], [3.85, 11.01, 26.16], [2.74, 7.02, 26.72], [1.32, 8.66, 27.32], [1.68, 10.31, 28.9], [3.94, 6.36, 28.55], [0.55, 7.64, 29.31], [4.22, 10.11, 29.02], [1.64, 11.53, 43.48], [4.29, 11.53, 43.35], [2.97, 1.75, 42.14], [0.31, 1.75, 42.13], [4.29, 11.53, 40.64], [1.64, 11.53, 40.72], [0.32, 1.75, 39.25], [2.96, 1.75, 39.25], [1.64, 11.53, 37.85], [4.29, 11.53, 37.85], [2.97, 1.75, 36.44], [0.31, 1.75, 36.44], [4.29, 11.52, 35.02], [1.64, 11.53, 35.03], [0.31, 1.77, 33.63], [2.95, 1.76, 33.64], [1.64, 11.54, 32.25], [4.3, 11.58, 32.19], [2.97, 1.71, 30.82], [0.32, 1.76, 30.78], [1.64, 3.71, 43.48], [4.29, 3.71, 43.35], [2.97, 5.66, 42.14], [0.31, 5.66, 42.13], [4.29, 3.71, 40.64], [1.64, 3.71, 40.72], [0.32, 5.66, 39.25], [2.96, 5.66, 39.25], [1.64, 3.71, 37.85], [4.29, 3.71, 37.85], [2.97, 5.66, 36.44], [0.31, 5.66, 36.44], [4.29, 3.72, 35.01], [1.63, 3.72, 35.02], [0.3, 5.67, 33.61], [2.95, 5.66, 33.59], [1.62, 3.72, 32.22], [4.26, 3.66, 32.16], [2.98, 5.68, 30.69], [0.23, 5.63, 30.89], [1.64, 7.62, 43.48], [4.29, 7.62, 43.35], [2.97, 9.57, 42.14], [0.31, 9.57, 42.13], [4.29, 7.62, 40.64], [1.64, 7.62, 40.72], [0.32, 9.57, 39.25], [2.96, 9.57, 39.25], [1.64, 7.62, 37.85], [4.29, 7.62, 37.85], [2.97, 9.57, 36.44], [0.31, 9.57, 36.44], [4.29, 7.62, 35.01], [1.64, 7.61, 35.01], [0.31, 9.58, 33.62], [2.95, 9.57, 33.64], [1.64, 7.59, 32.18], [4.28, 7.62, 32.17], [2.99, 9.63, 30.91], [0.27, 9.6, 30.84]], "largest_force_eV_per_A": 0.049}, "notes_on_the_results": {"warnings": ["The Fermi level has reached r²SCAN's own valence band, whose carriers hold it back, so the barriers are less sure. The edges are read just behind the relaxed atoms.", "The joined cell has rearranged, moving an atom of Ga in CuGaS₂ by 2.2 Å, and another search could end elsewhere.", "The crystals have begun to react or mix, and the values include that. These atoms have lost at least half of their shortest bonds to their own crystal, and are bonded to the other: 1 S of CuGaS₂ (from Ga to Ir)."]}, "run_times": ["structure search with the learned potential PET-MAD and D3 (140 atoms): 467 s on 16 vCPUs (AMD EPYC).", "r²SCAN+rVV10 potentials and edges of a bulk crystal in our DFT code (8 atoms): 7 s on 16 vCPUs (AMD EPYC).", "HSE06 band edges of a bulk crystal in our DFT code (8 atoms): 11 s on 16 vCPUs (AMD EPYC).", "r²SCAN+rVV10 relaxation of a slab in our DFT code, 7 runs (60 to 140 atoms): 72 to 989 s each on 16 vCPUs (AMD EPYC, Intel Xeon).", "r²SCAN+rVV10 single point of a slab in our DFT code, 3 runs (140 atoms): 253 to 392 s each on 60 vCPUs (AMD EPYC, Intel Xeon).", "r²SCAN+rVV10 single point of a slab in our DFT code, 4 runs (60 to 80 atoms): 72 to 370 s each on 16 vCPUs (AMD EPYC, Intel Xeon)."]}